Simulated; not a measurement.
{"material": "I4/mcm CoSn₂(110) on Pnma BaSi₂O₅(100)", "family": "metals on semiconductors and insulators", "design": {"substrate": "BaSi2O5", "film": "CoSn2", "fit": 1}, "method": "One abrupt interface between two stoichiometric slabs in vacuum, at 0 K, with the film strained to the substrate. Indices are on the axes of each space group's standard setting. Each crystal was relaxed beforehand in r²SCAN+rVV10 in VASP. The learned potential PET-MAD ranked its faces and endings, and with D3 chose the arrangement, and but for magnetic metals and some other magnets set the film's thinning and inner displacements and each slab's far face, which DFT holds as they are. r²SCAN+rVV10 in our DFT code (PAW, 480 eV, dipole correction) relaxed up to 6 Å on each side of the interface, and the same atoms of each slab alone, for up to three pairs of endings. The values are those of the pair with the highest work of separation less the cost of its two cuts, which is the potential's less what the bare slabs gain in DFT. Band edges are those of the unstrained bulk crystals in HSE06, plus any spin–orbit shift from r²SCAN in VASP, lined up by the atoms' potentials in each slab's middle, and followed to the interface along any field there.", "check_against_measurements": {"summary": "The barriers were compared with published measurements on 249 pairs, whatever face was measured and with a pair's two barriers related by its measured gap, and were 0.45 eV off for electrons and 0.53 for holes (root mean square), with the largest misses on wide gaps. Their differences between two substrates under one metal beat predicting none, though for electrons only narrowly without the gaps of over 5 eV, but those between two metals on one substrate didn't: they were 0.44 eV off against 0.38, though 70% of those measured at 0.2 eV or more had the right sign. The works were compared with those of 62 pairs, mostly from liquid drops on ceramics or glass and then raised by 28% (the median by which the solid metals' calculated surface energies exceed their liquids' measured surface tensions), and were 0.76 J/m² too high on average, most of all on nitrides, SiC and diamond, and their differences were worse than predicting none (1.04 against 0.54 J/m²). The dipole is unchecked. Where two metals' barriers were calculated to differ by 0.65 eV or more, the measured difference was typically a third of that, so a ranking of metals is the calculation's, and may not hold in real contacts. The 25 electron barriers that were calculated at 0.6 eV or less, with 1.5 eV or more for holes, were 0.5 eV too low on average. About a fifth of the library was added after this comparison: most of its magnets, ordered alloys and semimetals, every crystal of over 24 atoms, and those with Pr, Nd or a noble gas. Eleven electron barriers with those metals, seven of them Cr's, were then 0.77 eV off, or 0.43 without Cr on BN, which was 2.2 eV too low. Three more were stopped unfinished.", "properties": {"electron barrier": {"bar": "missed, with an error in a change of substrate of 0.63 eV, against a bar of 0.40 and 1.31 for predicting no change", "least_change_taken_as_resolved": "0.65 eV"}, "hole barrier": {"bar": "missed, with an error in a change of substrate of 0.80 eV, against a bar of 0.40 and 1.71 for predicting no change", "least_change_taken_as_resolved": "0.8 eV"}}, "failed": {"a barrier's change between two metals on one substrate": "an error of 0.44 eV, against a bar of 0.40 and 0.38 for predicting no change", "work of separation": "an error in a change of 1.04 J/m², against a bar of 0.45 and 0.54 for predicting no change"}}, "known_limit": "Against measurements of liquid metals on crystals with a gap, this method's works of separation did worse than predicting no change. They are those of ideal, clean faces, and can be many times the measured ones, above all on diamond, SiC and nitrides.", "warnings": ["Only those faces of BaSi₂O₅ that have small cells were tried, so it may have one of lower energy.", "Nothing tests how far the two crystals would react in time, or whether this interface could be grown. Other faces, endings or oxygen contents can give very different values."], "caution": "Some of these results are doubtful; see the notes after them.", "substrate": {"formula": "BaSi2O5", "space_group": "Pnma", "lattice_lengths_A": [13.518, 7.658, 4.581], "face": "(100)", "cells_in_the_ending": 1, "outer_planes_before_relaxing": "Ba, O₂ at 0.6 Å, Si₂O at 1.8 Å, O₂ at 2.4 Å", "on_the_relaxed_bare_face": "each element's outermost atom lies at a depth of 0.0 Å for Ba, 0.3 Å for O and 1.6 Å for Si", "hse06_gap_eV": 6.68, "r2scan_rvv10_gap_without_spin_orbit_coupling_eV": 5.45, "spin_orbit_coupling_included": true, "bare_ionisation_energy_eV": 6.08, "bare_electron_affinity_eV": -0.6}, "film": {"formula": "CoSn2", "space_group": "I4/mcm", "lattice_lengths_A": [6.29, 6.29, 5.416], "face": "(110)", "cells_in_the_ending": 1, "outer_planes_before_relaxing": "Sn, Sn at 1.5 Å, Co₂ at 2.2 Å, Sn at 3.0 Å (the cut goes through a plane of Sn₂, and leaves it partly filled, with Sn)", "on_the_relaxed_bare_face": "each element's outermost atom lies at a depth of 0.0 Å for Sn and 2.4 Å for Co", "note": "The lattice lengths are the unstrained crystal's, and the bare levels the strained film's.", "bare_work_function_eV": 4.48}, "fit": "3 cells of CoSn₂(110) on 2 of BaSi₂O₅(100), with [1-13] along [01-1], in 70.2 Å² and 150 atoms; the film is strained by +0.9% and −3.8% in the plane and +1.1% along its normal", "values": {"electron_barrier_eV": 2.47, "hole_barrier_eV": 4.21, "work_of_separation_J_per_m2": 0.48, "shortest_distance_across_A": 2.34, "interface_dipole_eV": 2.6}, "standard_errors": {"work_of_separation_J_per_m2": 0.01, "electron_barrier_eV": 0.11, "hole_barrier_eV": 0.11, "interface_dipole_eV": 0.09, "shortest_distance_across_A": 0.02}, "definitions": {"electron_barrier_eV": "The substrate's conduction edge less the Fermi level.", "hole_barrier_eV": "The Fermi level less the substrate's valence edge.", "work_of_separation_J_per_m2": "The energy to part the interface into two relaxed slabs, with the film still strained.", "shortest_distance_across_A": "The shortest distance between an atom of the substrate and one of the film.", "interface_dipole_eV": "How far joining raises the film's levels against the substrate's, from where a common vacuum level puts them.", "standard_errors": "Rough allowances for tied endings, a field in a slab, charge in r²SCAN's bands or a semimetal's gap on the k-mesh. They aren't statistical, and leave out the method's own error."}, "search": ["the learned potential PET-MAD, with D3's dispersion, relaxed 32 placings of 3 pairs of endings, and has a work of separation of 0.49 J/m² for this one", "BaSi₂O₅ ends, before relaxing and in one cell of its face, in Ba, O₂ at 0.6 Å, Si₂O at 1.8 Å, O₂ at 2.4 Å", "CoSn₂ ends, before relaxing and in one cell of its face, in Sn, Sn at 1.5 Å, Co₂ at 2.2 Å, Sn at 3.0 Å (the cut goes through a plane of Sn₂, and leaves it partly filled, with Sn)"], "other_endings": ["in the same DFT with CoSn₂ ending in Sn, Co₂ at 0.7 Å, Sn at 1.5 Å, Sn₂ at 3.0 Å, which ranks 0.09 J/m² behind: electron barrier 2.69 eV, hole barrier 3.99 eV, dipole +2.43 eV and work of separation 0.45 J/m², with a bare work function of 4.52 eV for CoSn₂ and Sn–O nearest across (its joined cell's furthest atom, of Sn, moved 1.23 Å; less sure, for a rearranged joined cell)", "in the same DFT with CoSn₂ ending in Sn₂, Sn at 1.5 Å, Co₂ at 2.2 Å, Sn at 3.0 Å, which ranks 0.25 J/m² behind: electron barrier 4.32 eV, hole barrier 2.36 eV, dipole +0.69 eV and work of separation 0.28 J/m², with a bare work function of 4.41 eV for CoSn₂ and Sn–O nearest across (its joined cell's furthest atom, of Ba, moved 0.36 Å)", "another pair of endings ties with the first, in this ranking or in the potential's alone, so its values could have come first"], "bonding": "shortest distance across 2.34 Å (Sn–O, the film's atom first); contacts within 1.17 times their covalent radii and 0.7 Å of both atoms' shortest: Sn–O 2.9 per nm² at 2.34–2.36 Å, Sn–Ba 5.7 per nm² at 3.72–3.97 Å, Co–Ba 1.4 per nm² at 3.76 Å", "structure": {"cell_A": [[4.581, 7.658, 0.0], [-4.581, 7.658, 0.0], [0.0, 0.0, 48.0]], "symbols": "Ba O O O Si Si O O O O Si Si O O O Ba Ba O O O Si Si O O O O Si Si O O O Ba Ba O O O Si Si O O O O Si Si O O O Ba Ba O O O Si Si O O O O Si Si O O O Ba Ba O O O Si Si O O O O Si Si O O O Ba Ba O O O Si Si O O O O Si Si O O O Ba Sn Sn Co Co Sn Sn Sn Sn Co Co Sn Sn Sn Sn Co Co Sn Sn Sn Sn Co Co Sn Sn Sn Sn Co Co Sn Sn Sn Sn Co Co Sn Sn Sn Sn Co Co Sn Sn Sn Sn Co Co Sn Sn Sn Sn Co Co Sn Sn", "substrate_atoms": 96, "positions_from_the_learned_potential_A": [[-1.32, 9.57, 7.37], [1.18, 3.42, 7.72], [-3.4, 8.07, 7.71], [0.2, 5.74, 8.69], [0.65, 7.28, 8.97], [0.65, 4.21, 8.97], [-0.7, 11.09, 9.5], [-0.7, 8.06, 9.5], [1.59, 4.27, 10.32], [1.59, 7.21, 10.32], [-1.66, 8.02, 10.82], [-1.66, 11.13, 10.82], [-2.1, 9.57, 11.1], [-1.08, 11.76, 12.14], [3.5, 7.38, 12.14], [1.0, 5.74, 12.71], [-1.0, 9.57, 13.89], [1.08, 3.55, 14.46], [-3.5, 7.94, 14.46], [2.15, 5.74, 15.48], [1.67, 7.29, 15.77], [1.67, 4.2, 15.77], [-1.59, 11.03, 16.27], [-1.59, 8.11, 16.27], [0.7, 4.28, 17.09], [0.7, 7.21, 17.09], [-0.62, 8.03, 17.59], [-0.62, 11.11, 17.59], [-0.14, 9.57, 17.88], [-1.21, 11.76, 18.9], [3.37, 7.38, 18.9], [1.29, 5.74, 19.47], [-1.29, 9.57, 20.65], [1.22, 3.59, 21.26], [-3.33, 7.89, 21.3], [0.12, 5.79, 22.27], [0.57, 7.33, 22.57], [0.59, 4.25, 22.54], [-0.74, 11.05, 23.19], [-0.75, 8.12, 23.13], [1.53, 4.34, 23.89], [1.53, 7.29, 23.89], [-1.75, 8.08, 24.41], [-1.8, 11.09, 24.41], [-2.32, 9.58, 24.62], [-1.33, 11.74, 25.81], [3.43, 7.14, 25.6], [0.98, 5.82, 26.15], [3.26, 9.57, 7.37], [1.18, 11.08, 7.72], [1.18, 8.07, 7.71], [0.2, 13.4, 8.69], [-3.93, 7.28, 8.97], [0.65, 11.87, 8.97], [-0.7, 3.43, 9.5], [3.88, 8.06, 9.5], [1.59, 11.93, 10.32], [-2.99, 7.21, 10.32], [2.92, 8.02, 10.82], [-1.66, 3.47, 10.82], [2.48, 9.57, 11.1], [-1.08, 4.11, 12.14], [-1.08, 7.38, 12.14], [1.0, 13.4, 12.71], [-1.0, 1.91, 13.89], [1.08, 11.21, 14.46], [1.08, 7.94, 14.46], [-2.43, 5.74, 15.48], [-2.91, 7.29, 15.77], [1.67, 11.86, 15.77], [-1.59, 3.38, 16.27], [2.99, 8.11, 16.27], [0.7, 11.94, 17.09], [-3.88, 7.21, 17.09], [3.96, 8.03, 17.59], [-0.62, 3.46, 17.59], [-0.14, 1.91, 17.88], [-1.21, 4.11, 18.9], [-1.21, 7.38, 18.9], [-3.29, 5.74, 19.47], [3.29, 9.57, 20.65], [1.14, 11.12, 21.31], [1.13, 8.0, 21.26], [0.16, 13.35, 22.31], [-3.95, 7.24, 22.58], [0.59, 11.8, 22.62], [-0.73, 3.41, 23.01], [3.87, 8.05, 23.04], [1.55, 11.85, 23.95], [-3.02, 7.16, 23.95], [2.93, 8.0, 24.37], [-1.63, 3.45, 24.38], [2.59, 9.56, 24.68], [-1.04, 4.27, 25.6], [-1.18, 7.45, 25.78], [0.9, 13.34, 26.18], [-0.2, 12.75, 40.63], [1.27, 10.38, 39.84], [-1.4, 12.28, 38.32], [0.87, 13.51, 38.33], [3.17, 7.19, 38.09], [1.63, 9.74, 36.26], [0.12, 12.21, 36.27], [3.17, 7.14, 34.81], [0.88, 13.52, 34.04], [-1.41, 12.25, 34.05], [0.88, 10.97, 33.29], [-0.65, 13.59, 31.9], [2.42, 8.41, 31.85], [0.68, 10.92, 30.2], [-1.42, 12.43, 29.76], [0.88, 13.53, 29.83], [1.61, 9.79, 27.53], [3.28, 7.16, 28.85], [-0.2, 7.64, 40.63], [1.27, 5.27, 39.84], [-1.4, 7.18, 38.32], [0.87, 8.4, 38.33], [-1.41, 9.74, 38.09], [1.63, 4.63, 36.26], [0.12, 7.1, 36.27], [-1.41, 9.69, 34.81], [0.88, 8.42, 34.04], [-1.41, 7.14, 34.05], [0.88, 5.87, 33.29], [-0.64, 8.44, 31.77], [-2.19, 10.95, 31.77], [0.89, 5.86, 30.29], [-1.4, 6.96, 29.77], [0.99, 8.32, 29.63], [-1.81, 10.94, 27.89], [-0.97, 8.31, 27.83], [-0.2, 2.54, 40.63], [-3.31, 7.82, 39.84], [3.18, 9.73, 38.32], [0.87, 3.3, 38.33], [-1.41, 4.64, 38.09], [-2.95, 7.18, 36.26], [0.12, 2.0, 36.27], [-1.41, 4.59, 34.81], [0.88, 3.31, 34.04], [3.17, 9.69, 34.05], [-3.7, 8.42, 33.29], [-0.66, 3.32, 31.85], [-2.18, 5.81, 31.91], [-3.5, 8.49, 30.16], [3.18, 9.69, 29.73], [0.78, 3.41, 29.62], [-1.5, 4.57, 28.88], [0.03, 2.08, 27.42]], "relaxed_positions_A": [[-1.32, 9.57, 7.37], [1.18, 3.42, 7.72], [-3.4, 8.07, 7.71], [0.2, 5.74, 8.69], [0.65, 7.28, 8.97], [0.65, 4.21, 8.97], [-0.7, 11.09, 9.5], [-0.7, 8.06, 9.5], [1.59, 4.27, 10.32], [1.59, 7.21, 10.32], [-1.66, 8.02, 10.82], [-1.66, 11.13, 10.82], [-2.1, 9.57, 11.1], [-1.08, 11.76, 12.14], [3.5, 7.38, 12.14], [1.0, 5.74, 12.71], [-1.0, 9.57, 13.89], [1.08, 3.55, 14.46], [-3.5, 7.94, 14.46], [2.15, 5.74, 15.48], [1.67, 7.29, 15.77], [1.67, 4.2, 15.77], [-1.59, 11.03, 16.27], [-1.59, 8.11, 16.27], [0.7, 4.28, 17.09], [0.7, 7.21, 17.09], [-0.62, 8.03, 17.59], [-0.62, 11.11, 17.59], [-0.14, 9.57, 17.88], [-1.21, 11.76, 18.9], [3.37, 7.38, 18.9], [1.29, 5.74, 19.47], [-1.29, 9.57, 20.65], [1.2, 3.58, 21.21], [-3.33, 7.9, 21.24], [0.12, 5.79, 22.2], [0.57, 7.33, 22.51], [0.58, 4.24, 22.5], [-0.76, 11.06, 23.12], [-0.76, 8.12, 23.06], [1.53, 4.34, 23.84], [1.53, 7.29, 23.82], [-1.73, 8.08, 24.36], [-1.8, 11.1, 24.37], [-2.32, 9.58, 24.55], [-1.33, 11.75, 25.76], [3.43, 7.13, 25.53], [0.98, 5.81, 26.11], [3.26, 9.57, 7.37], [1.18, 11.08, 7.72], [1.18, 8.07, 7.71], [0.2, 13.4, 8.69], [-3.93, 7.28, 8.97], [0.65, 11.87, 8.97], [-0.7, 3.43, 9.5], [3.88, 8.06, 9.5], [1.59, 11.93, 10.32], [-2.99, 7.21, 10.32], [2.92, 8.02, 10.82], [-1.66, 3.47, 10.82], [2.48, 9.57, 11.1], [-1.08, 4.11, 12.14], [-1.08, 7.38, 12.14], [1.0, 13.4, 12.71], [-1.0, 1.91, 13.89], [1.08, 11.21, 14.46], [1.08, 7.94, 14.46], [-2.43, 5.74, 15.48], [-2.91, 7.29, 15.77], [1.67, 11.86, 15.77], [-1.59, 3.38, 16.27], [2.99, 8.11, 16.27], [0.7, 11.94, 17.09], [-3.88, 7.21, 17.09], [3.96, 8.03, 17.59], [-0.62, 3.46, 17.59], [-0.14, 1.91, 17.88], [-1.21, 4.11, 18.9], [-1.21, 7.38, 18.9], [-3.29, 5.74, 19.47], [3.29, 9.57, 20.65], [1.13, 11.14, 21.25], [1.13, 7.99, 21.19], [0.17, 13.36, 22.24], [-3.94, 7.25, 22.54], [0.59, 11.81, 22.57], [-0.74, 3.42, 22.96], [3.88, 8.07, 22.98], [1.54, 11.86, 23.89], [-3.0, 7.16, 23.89], [2.93, 8.01, 24.31], [-1.64, 3.46, 24.34], [2.57, 9.56, 24.62], [-1.05, 4.29, 25.54], [-1.13, 7.46, 25.71], [0.91, 13.36, 26.15], [-0.16, 12.72, 40.71], [1.31, 10.35, 39.92], [-1.36, 12.25, 38.4], [0.9, 13.48, 38.41], [3.21, 7.16, 38.17], [1.67, 9.71, 36.34], [0.16, 12.18, 36.35], [3.21, 7.11, 34.88], [0.92, 13.5, 34.12], [-1.37, 12.22, 34.13], [0.92, 10.94, 33.36], [-0.61, 13.56, 31.97], [2.46, 8.38, 31.9], [0.7, 10.89, 30.27], [-1.4, 12.4, 29.81], [0.92, 13.5, 29.9], [1.67, 9.8, 27.58], [3.35, 7.14, 28.92], [-0.16, 7.62, 40.71], [1.31, 5.24, 39.92], [-1.36, 7.15, 38.4], [0.9, 8.38, 38.41], [-1.37, 9.72, 38.17], [1.67, 4.6, 36.34], [0.16, 7.08, 36.35], [-1.37, 9.67, 34.88], [0.92, 8.39, 34.12], [-1.37, 7.11, 34.13], [0.92, 5.84, 33.36], [-0.59, 8.4, 31.82], [-2.17, 10.94, 31.82], [0.93, 5.84, 30.32], [-1.34, 6.93, 29.82], [1.04, 8.31, 29.63], [-1.79, 10.95, 27.93], [-0.94, 8.3, 27.88], [-0.16, 2.51, 40.71], [-3.27, 7.8, 39.92], [3.22, 9.7, 38.4], [0.9, 3.27, 38.41], [-1.37, 4.61, 38.17], [-2.91, 7.16, 36.34], [0.16, 1.97, 36.35], [-1.37, 4.56, 34.88], [0.92, 3.29, 34.12], [3.21, 9.67, 34.13], [-3.66, 8.39, 33.36], [-0.62, 3.3, 31.91], [-2.14, 5.78, 31.98], [-3.45, 8.46, 30.23], [3.22, 9.66, 29.8], [0.79, 3.36, 29.62], [-1.5, 4.54, 28.94], [0.08, 1.97, 27.49]], "largest_force_eV_per_A": 0.035}, "notes_on_the_results": {"warnings": ["The joined cell has rearranged, moving an atom of Sn in CoSn₂ by 3.4 Å, and another search could end elsewhere.", "Alone, the slab of CoSn₂ has rearranged, moving an atom of Sn by 2.0 Å. Its bare levels are that slab's, and the work is measured against it."]}, "run_times": ["structure search with the learned potential PET-MAD and D3 (150 atoms): 406 s on 16 vCPUs (AMD EPYC).", "r²SCAN+rVV10 potentials and edges of a bulk crystal in our DFT code (32 atoms): 9 s on 16 vCPUs (AMD EPYC).", "HSE06 band edges of a bulk crystal in our DFT code (32 atoms): 20 s on 60 vCPUs (Intel Xeon).", "r²SCAN+rVV10 relaxation of a slab in our DFT code, 7 runs (54 to 150 atoms): 50 to 527 s each on 16 vCPUs (Intel Xeon).", "r²SCAN+rVV10 single point of a slab in our DFT code, 7 runs (54 to 150 atoms): 45 to 476 s each on 16 vCPUs (Intel Xeon)."]}